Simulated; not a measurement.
{"formula": "FrNa2BS3", "space_group": "Pmmn", "property": "orbital make-up of the electronic states", "method": {"name": "r²SCAN+rVV10, with Löwdin's projections of the states", "program": "our DFT code", "known_error": "In our tests on 61 crystals, our DFT code and VASP agreed within 0.05 eV on a centre and 1 point on a share nine times in ten, but another choice of orbitals often changes a share by 10 to 60% of itself, and typically moves a centre by 0.1 eV, or by 0.3 for an early metal's d and 0.7 for a metal's p."}, "notes": ["Our DFT code projects the states on free atoms' orbitals, made orthogonal by Löwdin's method, and our own script averages over energy, so counts and shares are approximate.", "A shell's centre is the mean energy of the middle 80% of its filled states, over all its element's atoms, and its marks are the means around their 10% and 90% points. Its count includes its share of the bonds, so a formally empty shell has one too.", "Energies are from the valence-band top, and states are counted down to −17 eV. A shell may have gaps between its marks, so its centre is a mean and needn't be a level. Weight in a distant band can pull a mark far out, and the centre too.", "The shares of the highest filled and the lowest empty state are means over any states that are degenerate with them. Those within 0.3 eV can differ, since a flatter band nearby can outweigh that state.", "The rest of the states lies in shells that aren't named, such as most elements' outer s, or in no orbital, as between the atoms. Most metals' empty p shells aren't projected on, so their neighbours' counts and shares take in part of that weight.", "The values leave out spin–orbit coupling.", "The remaining notes are on the crystal's structure and ground state.", "Nearly all the compounds of Fr from which the hull is built are copies of like elements' compounds, so a missing competing phase is likelier than usual.", "The gap in r²SCAN+rVV10 is typically 20 to 30% too narrow, by our tests."], "structure": {"origin_choice": 2, "cell": {"a": 7.063, "b": 7.301, "c": 6.733}, "sites": [["Fr", "2a", 0.25, 0.25, 0.1187], ["Na", "4e", 0.25, 0.5256, 0.6291], ["B", "2b", 0.25, 0.75, 0.2264], ["S", "2b", 0.25, 0.75, 0.9575], ["S", "4f", 0.5279, 0.25, 0.6314]], "relaxed_in": "r²SCAN+rVV10", "starting_structure": "a guess, made by putting other elements into another crystal's structure, with its cell estimated from like compounds, by learned potentials and a fit to DFT's volumes"}, "values": {"filled_shells": {"B 2p": {"electrons_per_atom": 2.3, "centre_eV": null, "lower_mark_eV": null, "upper_mark_eV": -3.0}, "S 3p": {"electrons_per_atom": 4.9, "centre_eV": -2.07, "lower_mark_eV": -4.9, "upper_mark_eV": -0.6}}, "shares_within_0.3_eV_of_the_valence_band_top_percent": {"S 3p": 97, "the rest": 3}, "shares_within_0.3_eV_of_the_conduction_band_bottom_percent": {"B 2p": 51, "S 3p": 19, "the rest": 30}, "shares_of_the_highest_filled_state_percent": {"S 3p": 98, "the rest": 2}, "shares_of_the_lowest_empty_state_percent": {"B 2p": 59, "S 3p": 12, "the rest": 29}}, "ground_state": {"method": "r²SCAN+rVV10", "program": "our DFT code", "energy_above_hull_meV_per_atom": 0, "magnetic_order": "none"}, "notes_on_the_results": {"notes": ["Part of B 2p lies far down, among the s bands, which pull its lower mark down to −12.2 eV, and can pull its centre too, which comes out at −6.34 eV, so neither is given as a value."]}, "run_times": {"this_property": ["Our DFT code, r²SCAN+rVV10 single point with density of states (14 atoms, 4×4×4 k-mesh, 576-point k-mesh for the density of states): 34 s on 16 vCPUs (Intel Xeon)."]}}